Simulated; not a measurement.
{"reaction": "Ru(CH2CHCH2)2(cod) + SiH2Cl2 → Ru(CH2CHCH2)(cod)Cl + SiH2ClCH2CHCH2", "what": "Exchange of ligands in the gas: CH2CHCH2 on Ru changes places with Cl on the Si of SiH2Cl2.", "abbreviations": {"cod": "1,5-cyclooctadiene, C8H12", "CH2CHCH2": "allyl"}, "about": "One reaction of two uncharged molecules in the gas. The first is a precursor for atomic layer or chemical vapour deposition, a fragment of one or the product of its earlier exchanges, and the other a co-reactant, etchant, by-product or radical that it may meet. Such reactions run where doses overlap, and are only analogues of those on a surface. The reaction was listed by rule, so the same pair may react faster in another way, and its molecules may never have been made. Each is taken as a monomer, though some, such as BH3 and many of Al's, dimerise. Formulas show which atoms are joined, and no multiple bonds.", "method": {"program": "PySCF 2.15.1, in Gaussian basis sets with density fitting. Elements beyond Kr have scalar-relativistic core potentials, and lighter ones no relativity.", "search": "The learned potential OrbMol-v2 searched each molecule's shapes, conformers and spins. It sought the path from random guesses with the bonds half made, and by drawing the free molecules together, and followed each saddle down on both sides. Isomers of one complex are taken to interconvert freely.", "structures": "The lowest few forms of each molecule and the lowest path's saddles were relaxed in ωB97X-D3(BJ), in def2-TZVP with def2-SVP on C and H. So were that path's intermediates, and the reactants' complex and the deepest one where the potential binds them by over 34 kJ/mol, in one whole spin. That functional also gave the harmonic vibrations (by finite differences), the dipoles, the Mayer bond orders and the Hirshfeld charges, whose free atoms are spherical, spin-restricted Hartree–Fock ones.", "energies": "Single points on those structures in def2-TZVPD, with no counterpoise correction. ωB97M-V is the main method, and each molecule has the spin that is lowest in it. Open shells are unrestricted, and so is a singlet saddle, pair's complex or molecule with a partly filled d shell, where ωB97X-D3(BJ) finds that lower. Those states were tested for stability only in that functional, from which the others start. The d⁰ molecules of Cr, Ru and Os were tested too, unless a doubt says otherwise, but are taken as open shells only where all four functionals prefer that by 8 kJ/mol or more, since exact exchange favours it. Other singlet molecules are restricted and untested. r²SCAN has no exact exchange, and usually puts barriers too low. Spin–orbit coupling is left out, but for the levels of free O, OH and halogen atoms, which are from separate first-order PBE0 runs in our DFT code.", "thermal_terms": "Ideal gases at 1 bar, of rigid rotors with unscaled harmonic vibrations, each in one conformer. The entropy of modes under about 100 cm⁻¹ is damped by Grimme's formula. All the methods share these terms.", "rates": "Transition-state theory from the free reactants over each saddle, with Eckart's tunnelling. That is in series with their meeting, as hard spheres 5 Å across, and with the products' parting, by detailed balance with such a meeting (or for a single product, with its falling apart at kT/h). They're forward rates, in the limit of high pressure, with any complex in a steady state. An error of 10 kJ/mol changes one eightfold at 300 °C. The shared entropies' error can be tenfold too, and isn't in the spread."}, "known_errors": ["Against measurements on small molecules, ωB97M-V missed three of our five marks. Its reaction enthalpies are off by 7 kJ/mol on average (8%) in 27 cases with no transition metal, which passed, and by 20 (24%) in 14 with one, which missed. Its 16 rates of abstraction are off threefold on average, which passed. Its 12 other rates are off twentyfold, and their changes between like cases by 106%, which missed. The worst are its only two of transition metals: Ti(NMe2)4 with NH3 is ten million times too slow, for no known reason, and Fe(CO)4 with H2, which changes spin, 20,000 times too fast. Its 20 activation energies are off by 7 kJ/mol (42%), which missed. In that order CCSD(T), which lacks that Ti case, is off by 6%, 16%, elevenfold, eightfold and 21%. Four more cases have no calculated rate. Nearly all the rates are of silanes and germanes, and none is of Mo, W, Ru, Rh or Ir, nor of an exchange between centres, a silylation, an addition to an oxo or a transfer of O.", "In 47 random cases with a rate, most of them small, a separate search from other random starts gave one over ten times higher in 1 (2%), by 300,000 times, and over ten times lower in 2.", "DFT refines only the potential's lowest saddle for a stage, unless that fails. "], "molecules": {"Ru(CH2CHCH2)2(cod)": {"spin": "singlet", "reacting_bonds": ["Ru–C 2.17 Å, order 0.49; summed over that group's 3 donor atoms, 1.85"], "charges_e": ["Ru +0.40"], "dipole_D": 0.11, "symmetry_number": 2}, "SiH2Cl2": {"spin": "singlet", "reacting_bonds": ["Si–Cl 2.04 Å, order 1.18"], "charges_e": ["Si +0.35"], "dipole_D": 1.23, "symmetry_number": 2}, "Ru(CH2CHCH2)(cod)Cl": {"spin": "singlet", "reacting_bonds": ["Ru–Cl 2.35 Å, order 0.82"], "charges_e": ["Ru +0.41"], "dipole_D": 5.25, "symmetry_number": 1}, "SiH2ClCH2CHCH2": {"spin": "singlet", "reacting_bonds": ["Si–C 1.87 Å, order 1.05"], "charges_e": ["Si +0.34"], "dipole_D": 1.69, "symmetry_number": 1}}, "reaction_enthalpy_at_298_K_kJ_mol": {"ωB97M-V": 77.9, "PW6B95-D3(BJ)": 73.0, "PBE0-D3(BJ)": 70.6, "r²SCAN-D4": 70.9, "range": "7.3 kJ/mol, 10% of their mean size", "signs": "agree"}, "of_which_zero_point_kJ_mol": -7.0, "reaction_entropy_at_298_K_J_mol_K": 59.0, "ωB97M-V_reaction_free_energy_at_1_bar_kJ_mol": {"100 °C": 56.7, "200 °C": 52.0, "300 °C": 47.5, "400 °C": 43.2}, "paths": [{"whole_spin": "singlet", "tries": 208, "path": "The lowest found. A lower one may exist.", "stages": [{"saddle_between": "the reactants' complex and the products' complex, by descents on the potential, whose saddle is like this one", "imaginary_mode_cm-1": "297i", "enthalpy_over_the_free_reactants_at_298_K_kJ_mol": {"ωB97M-V": 135.2, "PW6B95-D3(BJ)": 126.9, "PBE0-D3(BJ)": 126.0, "r²SCAN-D4": 129.5, "range": "9.2 kJ/mol, 7% of their mean size", "signs": "agree"}, "of_which_zero_point_kJ_mol": 0.5, "entropy_at_298_K_J_mol_K": -175.2, "parting": ["Ru–C 2.31 Å, order 0.59; summed over that group's 3 donor atoms, 0.71", "Si–Cl 2.15 Å, order 0.85"], "forming": ["Ru–Cl 2.53 Å, order 0.44", "Si–C 2.22 Å, order 0.58"], "charge_on_the_first_reactants_atoms_e": 0.13, "structure_Å": "Ru 0.00 0.00 0.00; C -1.39 -1.83 0.20; H -0.90 -2.79 -0.01; H -1.63 -1.69 1.26; C -2.46 -1.49 -0.66; H -3.03 -0.60 -0.36; C -2.81 -2.06 -1.88; H -3.74 -1.69 -2.35; H -2.63 -3.13 -2.02; C 0.21 2.18 -0.08; H 0.41 2.63 -1.06; H 0.87 2.54 0.71; C -1.15 1.86 0.21; H -1.90 1.98 -0.59; C -1.51 1.08 1.31; H -0.99 1.16 2.27; H -2.53 0.71 1.37; C 1.34 0.32 1.66; H 0.95 1.14 2.27; C 0.70 -0.91 1.82; H -0.11 -0.96 2.55; C 1.39 -2.24 1.57; H 2.10 -2.45 2.40; H 0.63 -3.04 1.63; C 2.10 -2.29 0.21; H 3.17 -2.06 0.32; H 2.06 -3.32 -0.19; C 1.48 -1.35 -0.82; H 1.07 -1.84 -1.70; C 1.91 -0.02 -1.01; H 1.77 0.39 -2.02; C 3.01 0.66 -0.22; H 3.99 0.27 -0.55; H 3.00 1.73 -0.47; C 2.81 0.47 1.29; H 3.37 -0.40 1.65; H 3.23 1.34 1.83; Cl 0.43 -1.21 -4.70; Si -1.17 -1.60 -3.30; H -0.48 -2.73 -2.67; H -2.21 -1.68 -4.34; Cl -0.89 0.31 -2.35"}], "lowest_complexes_found": [{"what": "the products' complex", "enthalpy_over_the_free_reactants_at_298_K_kJ_mol": {"ωB97M-V": 3.7, "PW6B95-D3(BJ)": 7.4, "PBE0-D3(BJ)": 8.1, "r²SCAN-D4": 14.5, "range": "10.8 kJ/mol, 128% of their mean size", "signs": "agree"}, "entropy_at_298_K_J_mol_K": -163.3, "parting": ["Ru–C 2.35 Å, order 0.49; summed over that group's 3 donor atoms, 0.89", "Si–Cl 4.76 Å, order 0.00"], "forming": ["Ru–Cl 2.43 Å, order 0.82", "Si–C 1.86 Å, order 1.07"], "charge_on_the_first_reactants_atoms_e": 0.27}]}], "rates": {"°C": [100, 200, 300, 400], "log10_rate_constant_cm3_per_molecule_and_s": {"ωB97M-V": [-34.6, -30.5, -27.8, -25.8], "PW6B95-D3(BJ)": [-33.4, -29.5, -27.0, -25.2], "PBE0-D3(BJ)": [-33.3, -29.4, -26.9, -25.1], "r²SCAN-D4": [-33.8, -29.8, -27.2, -25.4], "range": [1.3, 1.1, 0.9, 0.7]}, "ωB97M-V_log10_chance_per_collision": [-25.0, -20.9, -18.3, -16.4], "ωB97M-V_limited_at_300_°C_by": "a saddle", "ωB97M-V_tunnelling_factor_at_the_highest_saddle": [1.1, 1.0, 1.0, 1.0]}, "doubts": ["Some of these results are doubtful; see the notes after them."], "notes_on_the_results": {"doubts": ["On the potential the singlet saddle's descent towards the reactants stops in a strained form, about 96 kJ/mol over them. The way between the two wasn't sought, so the barrier may be higher."]}, "run_times": ["search over shapes, conformers and spins, with the learned potential OrbMol-v2, 2 runs (30 to 37 atoms): 169 to 225 s each on 16 vCPUs (AMD EPYC).", "ωB97X-D3(BJ) relaxations and vibrations, and single points in four functionals, in PySCF, 2 runs (30 to 37 atoms): 7,027 to 7,292 s each on 16 vCPUs (AMD EPYC).", "search over shapes, conformers and spins, with the learned potential OrbMol-v2, 2 runs (5 to 12 atoms): 13 to 20 s each on 4 vCPUs (Intel Xeon).", "ωB97X-D3(BJ) relaxations and vibrations, and single points in four functionals, in PySCF (5 atoms): 66 s on 4 vCPUs (AMD EPYC).", "ωB97X-D3(BJ) relaxations and vibrations, and single points in four functionals, in PySCF (12 atoms): 238 s on 8 vCPUs (Intel Xeon).", "search for a reaction's path, with the learned potential OrbMol-v2, 2 runs (42 atoms): 6,429 to 6,680 s each on 16 vCPUs (AMD EPYC).", "ωB97X-D3(BJ) saddle search and vibrations, and single points in four functionals, in PySCF (42 atoms): 7,747 s on 32 vCPUs (AMD EPYC).", "ωB97X-D3(BJ) relaxation of a complex, its vibrations, and single points in four functionals, in PySCF (42 atoms): 13,654 s on 32 vCPUs (AMD EPYC)."]}